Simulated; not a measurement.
{"series": "Adsorption of the methylaluminium chlorides on bare α-quartz SiO₂(0001), closed by siloxane bridges, beyond DFT", "what_changes": "the number of Cl", "about": "These values are gathered from the members' own records, and the series may have further members that aren't given here. A pair of members is compared in the methods that have both. The methods disagree on it if two put it in opposite orders, each by more than any stated margin, and it's otherwise too close to tell if one is within that margin. Signs are counted likewise. A percentage is null where the mean size is within the margin. Agreement between methods doesn't show that they're right.", "quantities": [{"quantity": "adsorption energy, in eV", "methods_and_checks": ["Plane-wave PAW DFT, with one adsorbate in a periodic slab's cell. A learned potential proposed the poses, r²SCAN+rVV10 relaxed the best, and the other functionals took its lowest structure, which they relaxed again on metals and left as it was elsewhere, so another form may be lower in them. Each value is for the lowest structure found in which the adsorbate stays whole, counted from the clean slab and the free adsorbate, and is negative for binding. A member that reacted in every start, or in effect in its lowest structure, is missing. Reactions weren't searched for and no barrier was calculated, so a member with no remark on a lower product may be only metastable too. Members can also differ in their cell, as each one's coverage shows, and unlike surfaces in their slab's thickness and in how fully they're ended. The methods beyond DFT are single points on r²SCAN+rVV10's structures. The RPA takes the whole slab and PBEsol's orbitals, and rSE adds renormalised single excitations. A CCSD(T)-corrected value is RPA+rSE's on the slab, or failing that r²SCAN+rVV10's, plus CCSD(T)'s difference from it on a capped cluster."], "members": [{"member": "AlMe3", "note": "0.7 per nm²; Al partly bonded to the surface's O at 2.34 Å; counted from the monomer, though its vapour can be largely dimers; in r²SCAN+rVV10 its class is unchecked against measurements; in CCSD(T) its class is unchecked against measurements", "CCSD(T)-corrected": -0.47, "RPA+rSE": -0.51, "RPA": -0.37, "r²SCAN+rVV10": -0.57, "rev-vdW-DF2": -0.46, "RPBE-D3": -0.45, "HSE06-D3": -0.62, "ωB97M-V": -0.61}, {"member": "AlMe2Cl", "note": "0.7 per nm²; Al bonded to the surface's O at 2.25 Å; counted from the monomer, though its vapour can be largely dimers; in r²SCAN+rVV10 its class is unchecked against measurements; in CCSD(T) its class is unchecked against measurements", "CCSD(T)-corrected": -0.52, "RPA+rSE": -0.55, "RPA": -0.4, "r²SCAN+rVV10": -0.6, "rev-vdW-DF2": -0.48, "RPBE-D3": -0.46, "HSE06-D3": -0.67, "ωB97M-V": -0.65}, {"member": "AlCl3", "note": "0.7 per nm²; Al bonded to the surface's O at 2.06 Å; counted from the monomer, though its vapour can be largely dimers; in r²SCAN+rVV10 its class is unchecked against measurements; in CCSD(T) its class is unchecked against measurements", "CCSD(T)-corrected": -0.66, "RPA+rSE": -0.68, "RPA": -0.55, "r²SCAN+rVV10": -0.75, "rev-vdW-DF2": -0.59, "RPBE-D3": -0.56, "HSE06-D3": -0.84, "ωB97M-V": -0.79}], "agreement": {"margin": 0.05, "all methods": {"on_each_member's_sign": {"agree": 3, "disagree": 0}, "on_each_pair's_order": {"agree": 2, "disagree": 0, "too_close_to_tell": 1}}, "RPA+rSE against CCSD(T)-corrected": {"on_each_member's_sign": {"agree": 3, "disagree": 0}, "on_each_pair's_order": {"agree": 2, "disagree": 0, "too_close_to_tell": 1}, "mean_difference": -0.03, "mean_absolute_difference_as_percent_of_the_mean_size": 5.5, "mean_absolute_difference_in_changes_between_members_as_percent_of_their_mean_size": 10.5}, "RPA against CCSD(T)-corrected": {"on_each_member's_sign": {"agree": 3, "disagree": 0}, "on_each_pair's_order": {"agree": 2, "disagree": 0, "too_close_to_tell": 1}, "mean_difference": 0.11, "mean_absolute_difference_as_percent_of_the_mean_size": 20.0, "mean_absolute_difference_in_changes_between_members_as_percent_of_their_mean_size": 10.5}, "r²SCAN+rVV10 against CCSD(T)-corrected": {"on_each_member's_sign": {"agree": 3, "disagree": 0}, "on_each_pair's_order": {"agree": 2, "disagree": 0, "too_close_to_tell": 1}, "mean_difference": -0.09, "mean_absolute_difference_as_percent_of_the_mean_size": 16.4, "mean_absolute_difference_in_changes_between_members_as_percent_of_their_mean_size": 10.5}, "rev-vdW-DF2 against CCSD(T)-corrected": {"on_each_member's_sign": {"agree": 3, "disagree": 0}, "on_each_pair's_order": {"agree": 2, "disagree": 0, "too_close_to_tell": 1}, "mean_difference": 0.04, "mean_absolute_difference_as_percent_of_the_mean_size": 7.3, "mean_absolute_difference_in_changes_between_members_as_percent_of_their_mean_size": 31.6}, "RPBE-D3 against CCSD(T)-corrected": {"on_each_member's_sign": {"agree": 3, "disagree": 0}, "on_each_pair's_order": {"agree": 2, "disagree": 0, "too_close_to_tell": 1}, "mean_difference": 0.06, "mean_absolute_difference_as_percent_of_the_mean_size": 10.9, "mean_absolute_difference_in_changes_between_members_as_percent_of_their_mean_size": 42.1}, "HSE06-D3 against CCSD(T)-corrected": {"on_each_member's_sign": {"agree": 3, "disagree": 0}, "on_each_pair's_order": {"agree": 2, "disagree": 0, "too_close_to_tell": 1}, "mean_difference": -0.16, "mean_absolute_difference_as_percent_of_the_mean_size": 29.1, "mean_absolute_difference_in_changes_between_members_as_percent_of_their_mean_size": 15.8}, "ωB97M-V against CCSD(T)-corrected": {"on_each_member's_sign": {"agree": 3, "disagree": 0}, "on_each_pair's_order": {"agree": 2, "disagree": 0, "too_close_to_tell": 1}, "mean_difference": -0.133, "mean_absolute_difference_as_percent_of_the_mean_size": 24.2, "mean_absolute_difference_in_changes_between_members_as_percent_of_their_mean_size": 5.3}}}]}